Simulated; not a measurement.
{"reaction": "TiH3F + AlH3 → TiH4 + AlH2F", "what": "Exchange of ligands in the gas: F on Ti changes places with H on the Al of AlH3.", "about": "One reaction of two uncharged molecules in the gas. The first is a precursor for atomic layer or chemical vapour deposition, a fragment of one or the product of its earlier exchanges, and the other a co-reactant, etchant, by-product or radical that it may meet. Such reactions run where doses overlap, and are only analogues of those on a surface. The reaction was listed by rule, so the same pair may react faster in another way, and its molecules may never have been made. Each is taken as a monomer, though some, such as BH3 and many of Al's, dimerise. Formulas show which atoms are joined, and no multiple bonds.", "method": {"program": "PySCF 2.15.1, in Gaussian basis sets with density fitting. Elements beyond Kr have scalar-relativistic core potentials, and lighter ones no relativity.", "search": "The learned potential OrbMol-v2 searched each molecule's shapes, conformers and spins. It sought the path from random guesses with the bonds half made, and by drawing the free molecules together, and followed each saddle down on both sides. Isomers of one complex are taken to interconvert freely.", "structures": "The lowest few forms of each molecule and the lowest path's saddles were relaxed in ωB97X-D3(BJ), in def2-TZVP with def2-SVP on C and H. So were that path's intermediates, and the reactants' complex and the deepest one where the potential binds them by over 34 kJ/mol, in one whole spin. That functional also gave the harmonic vibrations (by finite differences), the dipoles, the Mayer bond orders and the Hirshfeld charges, whose free atoms are spherical, spin-restricted Hartree–Fock ones.", "energies": "Single points on those structures in def2-TZVPD, with no counterpoise correction. ωB97M-V is the main method, and each molecule has the spin that is lowest in it. Open shells are unrestricted, and so is a singlet saddle, pair's complex or molecule with a partly filled d shell, where ωB97X-D3(BJ) finds that lower. Those states were tested for stability only in that functional, from which the others start. The d⁰ molecules of Cr, Ru and Os were tested too, unless a doubt says otherwise, but are taken as open shells only where all four functionals prefer that by 8 kJ/mol or more, since exact exchange favours it. Other singlet molecules are restricted and untested. r²SCAN has no exact exchange, and usually puts barriers too low. Spin–orbit coupling is left out, but for the levels of free O, OH and halogen atoms, which are from separate first-order PBE0 runs in our DFT code.", "CCSD(T)": "On restricted Hartree–Fock orbitals with a frozen core, in def2-TZVPP, plus MP2's change on going to def2-QZVPP. It isn't extrapolated to a complete basis. Transition metals' outer s and p shells, and the d shells of Ga to Br and In to I, are correlated in these valence bases with no counterpoise correction, which overbinds their saddles and complexes (by up to 26 kJ/mol, or 39%, in a few tests in MP2).", "thermal_terms": "Ideal gases at 1 bar, of rigid rotors with unscaled harmonic vibrations, each in one conformer. The entropy of modes under about 100 cm⁻¹ is damped by Grimme's formula. All the methods share these terms.", "rates": "Transition-state theory from the free reactants over each saddle, with Eckart's tunnelling. That is in series with their meeting, as hard spheres 5 Å across, and with the products' parting, by detailed balance with such a meeting (or for a single product, with its falling apart at kT/h). They're forward rates, in the limit of high pressure, with any complex in a steady state. An error of 10 kJ/mol changes one eightfold at 300 °C. The shared entropies' error can be tenfold too, and isn't in the spread."}, "known_errors": ["Against measurements on small molecules, ωB97M-V missed three of our five marks. Its reaction enthalpies are off by 7 kJ/mol on average (8%) in 27 cases with no transition metal, which passed, and by 20 (24%) in 14 with one, which missed. Its 16 rates of abstraction are off threefold on average, which passed. Its 12 other rates are off twentyfold, and their changes between like cases by 106%, which missed. The worst are its only two of transition metals: Ti(NMe2)4 with NH3 is ten million times too slow, for no known reason, and Fe(CO)4 with H2, which changes spin, 20,000 times too fast. Its 20 activation energies are off by 7 kJ/mol (42%), which missed. In that order CCSD(T), which lacks that Ti case, is off by 6%, 16%, elevenfold, eightfold and 21%. Four more cases have no calculated rate. Nearly all the rates are of silanes and germanes, and none is of Mo, W, Ru, Rh or Ir, nor of an exchange between centres, a silylation, an addition to an oxo or a transfer of O.", "In 47 random cases with a rate, most of them small, a separate search from other random starts gave one over ten times higher in 1 (2%), by 300,000 times, and over ten times lower in 2.", "DFT refines only the potential's lowest saddle for a stage, unless that fails. "], "molecules": {"TiH3F": {"spin": "singlet", "reacting_bonds": ["Ti–F 1.74 Å, order 1.00"], "dipole_D": 0.71, "symmetry_number": 3}, "AlH3": {"spin": "singlet", "reacting_bonds": ["Al–H 1.59 Å, order 0.95"], "charges_e": ["Al +0.49"], "dipole_D": 0.0, "symmetry_number": 6}, "TiH4": {"spin": "singlet", "reacting_bonds": ["Ti–H 1.69 Å, order 0.97"], "dipole_D": 0.0, "symmetry_number": 12}, "AlH2F": {"spin": "singlet", "reacting_bonds": ["Al–F 1.66 Å, order 1.08"], "charges_e": ["Al +0.61"], "dipole_D": 1.37, "symmetry_number": 2}}, "reaction_enthalpy_at_298_K_kJ_mol": {"ωB97M-V": 55.2, "PW6B95-D3(BJ)": 57.7, "PBE0-D3(BJ)": 62.4, "r²SCAN-D4": 65.5, "CCSD(T)": 55.8, "range": "10.3 kJ/mol, 17% of their mean size", "signs": "agree"}, "of_which_zero_point_kJ_mol": -1.7, "reaction_entropy_at_298_K_J_mol_K": 0.2, "ωB97M-V_reaction_free_energy_at_1_bar_kJ_mol": {"100 °C": 55.1, "200 °C": 55.1, "300 °C": 55.0, "400 °C": 54.9}, "paths": [{"whole_spin": "singlet", "tries": 64, "path": "The lowest found. A lower one may exist.", "stages": [{"no_barrier": "On the potential the free reactants can fall together into the products' complex with no barrier. ωB97X-D3(BJ) single points at 23 places on that approach, from +0 to -134 kJ/mol over those molecules in their lowest spins, show none over 4 kJ/mol, though one between two of them wouldn't show, and that functional and basis tend to bind more than ωB97M-V does."}], "lowest_complexes_found": [{"what": "the reactants' complex", "enthalpy_over_the_free_reactants_at_298_K_kJ_mol": {"ωB97M-V": -143.5, "PW6B95-D3(BJ)": -154.3, "PBE0-D3(BJ)": -159.7, "r²SCAN-D4": -160.8, "range": "17.3 kJ/mol, 11% of their mean size", "signs": "agree"}, "entropy_at_298_K_J_mol_K": -123.2, "parting": ["Ti–F 1.74 Å, order 1.00", "Al–H 1.71 Å, order 0.47"], "forming": ["Ti–H 1.83 Å, order 0.49", "Al–F 3.96 Å, order 0.00"], "other_bonds_between_the_two": ["Ti–Al 2.75 Å, order 0.43", "H–Al 1.71 Å, order 0.47"], "charge_on_the_first_reactants_atoms_e": -0.02}]}], "rates": {"no_saddle": "The methods enter only by the reaction's free energy, so their agreement says nothing of the rate's error.", "°C": [100, 200, 300, 400], "log10_rate_constant_cm3_per_molecule_and_s": {"ωB97M-V": [-17.1, -15.4, -14.3, -13.5], "PW6B95-D3(BJ)": [-17.4, -15.6, -14.5, -13.7], "PBE0-D3(BJ)": [-18.1, -16.2, -14.9, -14.0], "r²SCAN-D4": [-18.5, -16.5, -15.2, -14.3], "CCSD(T)": [-17.2, -15.5, -14.3, -13.5], "range": [1.4, 1.1, 0.9, 0.8]}, "ωB97M-V_log10_chance_per_collision": [-7.8, -6.1, -5.0, -4.3], "ωB97M-V_limited_at_300_°C_by": "the products' parting, so this is only a ceiling, and the need to line up can make the real rate far lower"}, "doubts": ["Some of these results are doubtful; see the notes after them."], "notes_on_the_results": {"doubts": ["At 100 °C and 1 bar a complex's free energy in ωB97M-V is 97 kJ/mol under both the free reactants' and the products'. So once collisions have cooled it the pair can be held there, and the products may come far more slowly than this rate, which counts only free reactants."]}, "run_times": ["search over shapes, conformers and spins, with the learned potential OrbMol-v2, 4 runs (4 to 5 atoms): 10 to 27 s each on 4 vCPUs (AMD EPYC, Intel Xeon).", "ωB97X-D3(BJ) relaxations and vibrations, and single points in four functionals, in PySCF, 4 runs (4 to 5 atoms): 15 to 56 s each on 4 vCPUs (AMD EPYC).", "search for a reaction's path, with the learned potential OrbMol-v2 (9 atoms): 159 s on 16 vCPUs (AMD EPYC).", "ωB97X-D3(BJ) single points along a path, in PySCF (9 atoms): 134 s on 4 vCPUs (AMD EPYC).", "ωB97X-D3(BJ) relaxation of a complex, its vibrations, and single points in four functionals, in PySCF (9 atoms): 243 s on 4 vCPUs (AMD EPYC).", "CCSD(T) in a triple-zeta basis, and MP2 in that and a quadruple-zeta one, in PySCF, 4 runs (4 to 5 atoms): 7 to 86 s each on 4 vCPUs (AMD EPYC)."]}